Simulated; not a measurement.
{"step": "(CH3)3CNH2* → (CH3)3CNH* + H*", "face": "W(110)", "method": "r²SCAN+rVV10 single points in two plane-wave PAW programs, our DFT code and VASP 6.6.1 (at 600 eV, mostly on its GW or hard potentials, with real-space projectors and from a rough start in RPBE), on a saddle and the minima on its two sides, as rev-vdW-DF2 made them from a learned potential's path. They share the slab of 64 atoms, the k-mesh and the smearing. Both values are without spin, so that they can be compared. rev-vdW-DF2 found no moment at the saddle, though r²SCAN may have a lower, magnetic state. The minima needn't be the lowest states of the reactants and products, and a star marks what is adsorbed. This tests the programs, and says nothing of the functional's own error.", "bonded": {"before": "N to 1 W", "top": "N to 2 W; H to 1 W", "after": "N to 2 W; H to 2 W"}, "top_above_the_minimum_before_it_eV": {"our DFT code": 0.747, "VASP": 0.738, "difference": "0.009 eV, 1.2% of their mean size"}, "top_above_the_minimum_after_it_eV": {"our DFT code": 1.752, "VASP": 1.755, "difference": "0.003 eV, 0.2% of their mean size"}, "run_times": ["r²SCAN+rVV10 single point on a slab in our DFT code, with a search for lower electronic states, 3 runs (80 atoms): 167 to 244 s each on 16 vCPUs (AMD EPYC, Intel Xeon)."]}